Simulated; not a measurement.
{"formula": "RaAsS3", "space_group": "P2_1/c", "property": "Bader charges", "method": {"name": "r²SCAN+rVV10, with Bader's analysis of the density", "program": "our DFT code", "known_error": "In our tests on over 100 crystals, our DFT code's and VASP's mean charges of an element differed by 0.01 e in the median, and by about 0.3 e at most, in perchlorates, where our DFT code's match a calculation with all the electrons."}, "notes": ["A Bader charge is not an oxidation state: in a salt it's usually smaller, and in an alloy it also counts how the atoms share the space.", "Our own script averages the atoms' charges, and gives any maximum of the density on a bond between two like atoms of a non-metal or metalloid to those atoms.", "The values leave out spin–orbit coupling.", "The remaining notes are on the crystal's structure and ground state.", "Nearly all the compounds of Ra from which the hull is built are copies of like elements' compounds, so a missing competing phase is likelier than usual.", "The gap in r²SCAN+rVV10 is typically 20 to 30% too narrow, by our tests."], "caution": "The crystal's structure or ground state is in some doubt; see the notes after the results.", "values": {"mean_charges_e": {"Ra": 1.58, "As": 0.92, "S": -0.83}, "mean_basin_volumes_Å3": {"Ra": 30.9, "As": 15.3, "S": 31.9}}, "structure": {"cell": {"a": 6.964, "b": 7.913, "c": 12.293, "beta": 123.12}, "sites": [["Ra", "4e", 0.2076, 0.098, 0.2493], ["As", "4e", 0.1173, 0.62, 0.065], ["S", "4e", 0.1325, 0.1975, 0.9588], ["S", "4e", 0.2921, 0.794, 0.4752], ["S", "4e", 0.3277, 0.525, 0.2597]], "relaxed_in": "r²SCAN+rVV10", "starting_structure": "a guess, made by putting other elements into another crystal's structure, with its cell estimated from like compounds, by learned potentials and a fit to DFT's volumes"}, "ground_state": {"method": "r²SCAN+rVV10", "program": "our DFT code", "energy_above_hull_meV_per_atom": 1, "magnetic_order": "none"}, "notes_on_the_results": {"notes": ["The remaining notes are on the crystal's structure and ground state.", "The crystal's relaxation moved far from the starting structure."]}, "run_times": {"this_property": ["Our DFT code, r²SCAN+rVV10 single point with Bader charges (20 atoms, 72 k-points): 13 s on 16 vCPUs (AMD EPYC)."]}}